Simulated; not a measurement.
{"formula": "FrAuH3", "space_group": "I4/mmm", "property": "effective masses", "method": {"name": "r²SCAN without spin–orbit coupling or phonons, as the bare bands' conductivity masses, averaged over each edge's carriers at 300 K", "program": "The DFT code and BoltzTraP2 26.3.1", "known_error": "In our tests against HSE06 with spin–orbit coupling, r²SCAN's mean masses were 8% off for the electrons of 12 semiconductors and 13% off for the holes of nine, which were mostly too light."}, "notes": ["A carrier's mass is the harmonic mean over directions.", "The distance to the next band is the least at one k-point, among the states within 0.1 eV of the edge.", "Spin–orbit coupling on its heavy atoms can change the masses markedly.", "Coordinates of k are in the reciprocal axes of the conventional cell.", "The remaining notes are on the crystal's structure and ground state.", "Nearly all the compounds of Fr from which the hull is built are copies of like elements' compounds, so a missing competing phase is likelier than usual.", "The gap in r²SCAN is typically 20 to 30% too narrow, by our tests."], "values": {"electron_mass_mₑ": 0.43, "electron_masses_by_direction_mₑ": {"in the ab plane": 0.44, "along c": 0.41}, "electron_density_of_states_mass_mₑ": 1.9, "effective_density_of_conduction_states_at_300_K_per_cm3": 6.6e+19, "conduction_bottom_at": "near k = (0.26, 0.26, 0.49)", "distance_to_the_next_conduction_band_eV": 0.98, "hole_mass_mₑ": 0.85, "hole_masses_by_direction_mₑ": {"in the ab plane": 0.59, "along c": 6.1}, "hole_density_of_states_mass_mₑ": 3.2, "effective_density_of_valence_states_at_300_K_per_cm3": 1.4e+20, "valence_top_at": "near k = (0.43, 0, 0.01)", "distance_to_the_next_valence_band_eV": 0.4}, "structure": {"cell": {"a": 6.558, "c": 9.24}, "sites": [["Fr", "4d", 0, 0.5, 0.25], ["Au", "2a", 0, 0, 0], ["Au", "2b", 0, 0, 0.5], ["H", "4e", 0, 0, 0.1784], ["H", "8h", 0.3236, 0.3236, 0]], "relaxed_in": "r²SCAN", "starting_structure": "a guess, made by putting other elements into another crystal's structure, with its cell estimated from like compounds, by learned potentials and a fit to DFT's volumes"}, "ground_state": {"method": "r²SCAN", "program": "dft", "energy_above_hull_meV_per_atom": 0, "magnetic_order": "none"}, "run_times": {"this_property": ["r²SCAN single point with band energies, 2 runs (10 atoms, 75 k-points): 8 s (bands at 1 k-point) and 22 s (bands at 40 k-points) on 4 vCPUs (Intel Xeon).", "r²SCAN single point with band energies, 5 runs (10 atoms, 75 k-points): from 6 s (bands at 216 k-points) to 25 s (bands at 320 k-points) on 16 vCPUs, summing to 74 s.", "BoltzTraP2, band interpolation and Boltzmann transport (10 atoms, 3 bands, 718 irreducible k-points): 24 s on 4 vCPUs (AMD EPYC).", "Together these used 23 vCPU-minutes."]}}